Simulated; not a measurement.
{"material": "Im-3m Nb(110) on Pm-3m SrTiO₃(100)", "family": "metals on semiconductors and insulators", "design": {"substrate": "SrTiO3", "film": "Nb", "fit": 1}, "method": "One abrupt interface between two stoichiometric slabs in vacuum, at 0 K, with the film strained to the substrate. Indices are on the axes of each space group's standard setting. Each crystal was relaxed beforehand in r²SCAN+rVV10 in VASP. The learned potential PET-MAD ranked its faces and endings, and with D3 chose the arrangement, and but for magnetic metals and some other magnets set the film's thinning and inner displacements and each slab's far face, which DFT holds as they are. r²SCAN+rVV10 in our DFT code (PAW, 480 eV, dipole correction) relaxed up to 6 Å on each side of the interface, and the same atoms of each slab alone, for up to three pairs of endings. The values are those of the pair with the highest work of separation less the cost of its two cuts, which is the potential's less what the bare slabs gain in DFT. Band edges are those of the unstrained bulk crystals in HSE06, plus any spin–orbit shift from r²SCAN in VASP, lined up by the atoms' potentials in each slab's middle, and followed to the interface along any field there.", "check_against_measurements": {"summary": "The barriers were compared with published measurements on 249 pairs, whatever face was measured and with a pair's two barriers related by its measured gap, and were 0.45 eV off for electrons and 0.53 for holes (root mean square), with the largest misses on wide gaps. Their differences between two substrates under one metal beat predicting none, though for electrons only narrowly without the gaps of over 5 eV, but those between two metals on one substrate didn't: they were 0.44 eV off against 0.38, though 70% of those measured at 0.2 eV or more had the right sign. The works were compared with those of 62 pairs, mostly from liquid drops on ceramics or glass and then raised by 28% (the median by which the solid metals' calculated surface energies exceed their liquids' measured surface tensions), and were 0.76 J/m² too high on average, most of all on nitrides, SiC and diamond, and their differences were worse than predicting none (1.04 against 0.54 J/m²). The dipole is unchecked. Where two metals' barriers were calculated to differ by 0.65 eV or more, the measured difference was typically a third of that, so a ranking of metals is the calculation's, and may not hold in real contacts. The 25 electron barriers that were calculated at 0.6 eV or less, with 1.5 eV or more for holes, were 0.5 eV too low on average. About a fifth of the library was added after this comparison: most of its magnets, ordered alloys and semimetals, every crystal of over 24 atoms, and those with Pr, Nd or a noble gas. Eleven electron barriers with those metals, seven of them Cr's, were then 0.77 eV off, or 0.43 without Cr on BN, which was 2.2 eV too low. Three more were stopped unfinished.", "properties": {"electron barrier": {"bar": "missed, with an error in a change of substrate of 0.63 eV, against a bar of 0.40 and 1.31 for predicting no change", "least_change_taken_as_resolved": "0.65 eV"}, "hole barrier": {"bar": "missed, with an error in a change of substrate of 0.80 eV, against a bar of 0.40 and 1.71 for predicting no change", "least_change_taken_as_resolved": "0.8 eV"}}, "failed": {"a barrier's change between two metals on one substrate": "an error of 0.44 eV, against a bar of 0.40 and 0.38 for predicting no change", "work of separation": "an error in a change of 1.04 J/m², against a bar of 0.45 and 0.54 for predicting no change"}}, "known_limit": "Against measurements of liquid metals on crystals with a gap, this method's works of separation did worse than predicting no change. They are those of ideal, clean faces, and can be many times the measured ones, above all on diamond, SiC and nitrides.", "warnings": ["Nothing tests how far the two crystals would react in time, or whether this interface could be grown. Other faces, endings or oxygen contents can give very different values."], "caution": "Some of these results are doubtful; see the notes after them.", "substrate": {"formula": "SrTiO3", "space_group": "Pm-3m", "lattice_lengths_A": [3.902, 3.902, 3.902], "face": "(100)", "cells_in_the_ending": 1, "outer_planes_before_relaxing": "TiO₂, SrO at 2.0 Å", "on_the_relaxed_bare_face": "each element's outermost atom lies at a depth of 0.0 Å for O, 0.1 Å for Ti and 1.8 Å for Sr", "hse06_gap_eV": 3.34, "r2scan_rvv10_gap_without_spin_orbit_coupling_eV": 2.27, "spin_orbit_coupling_included": true, "bare_ionisation_energy_eV": 7.17, "bare_electron_affinity_eV": 3.84}, "film": {"formula": "Nb", "space_group": "Im-3m", "lattice_lengths_A": [3.294, 3.294, 3.294], "face": "(110)", "cells_in_the_ending": 1, "outer_planes_before_relaxing": "Nb, Nb at 2.3 Å", "note": "The lattice lengths are the unstrained crystal's, and the bare levels the strained film's.", "bare_work_function_eV": 4.68}, "fit": "6 cells of Nb(110) on 3 of SrTiO₃(100), with [1-1-1] along [011], in 45.7 Å² and 105 atoms; the film is strained by +2.6% and −3.3% in the plane and +0.7% along its normal", "values": {"electron_barrier_eV": 0.21, "hole_barrier_eV": 3.12, "work_of_separation_J_per_m2": 2.83, "shortest_distance_across_A": 2.15, "interface_dipole_eV": 0.63}, "standard_errors": {"electron_barrier_eV": 0.2, "hole_barrier_eV": 0.2, "interface_dipole_eV": 0.2}, "definitions": {"electron_barrier_eV": "The substrate's conduction edge less the Fermi level.", "hole_barrier_eV": "The Fermi level less the substrate's valence edge.", "work_of_separation_J_per_m2": "The energy to part the interface into two relaxed slabs, with the film still strained.", "shortest_distance_across_A": "The shortest distance between an atom of the substrate and one of the film.", "interface_dipole_eV": "How far joining raises the film's levels against the substrate's, from where a common vacuum level puts them.", "standard_errors": "Rough allowances for tied endings, a field in a slab, charge in r²SCAN's bands or a semimetal's gap on the k-mesh. They aren't statistical, and leave out the method's own error."}, "search": ["the learned potential PET-MAD, with D3's dispersion, relaxed 32 placings of 2 pairs of endings, and has a work of separation of 3.05 J/m² for this one", "SrTiO₃ ends, before relaxing and in one cell of its face, in TiO₂, SrO at 2.0 Å"], "other_endings": ["in the same DFT with SrTiO₃ ending in SrO, TiO₂ at 2.0 Å, which ranks 1.34 J/m² behind: electron barrier 0.17 eV, hole barrier 3.17 eV, dipole +3.26 eV and work of separation 1.49 J/m², with a bare ionisation energy of 4.59 eV for SrTiO₃ and Nb–O nearest across (its joined cell's furthest atom, of Nb, moved 0.72 Å; less sure, for charge in r²SCAN's own bands and states deep in a bare slab's gap)"], "bonding": "shortest distance across 2.15 Å (Nb–O, the film's atom first); contacts within 1.17 times their covalent radii and 0.7 Å of both atoms' shortest: Nb–O 17.5 per nm² at 2.15–2.37 Å, Nb–Ti 8.8 per nm² at 2.70–2.78 Å", "structure": {"cell_A": [[3.902, 3.902, 0.0], [-7.804, 3.902, 0.0], [0.0, 0.0, 43.2]], "symbols": "Sr O Ti O O Sr O Ti O O Sr O Ti O O Sr O Ti O O Sr O Ti O O Sr O Ti O O Sr O Ti O O Sr O Ti O O Sr O Ti O O Sr O Ti O O Sr O Ti O O Sr O Ti O O Sr O Ti O O Sr O Ti O O Sr O Ti O O Nb Nb Nb Nb Nb Nb Nb Nb Nb Nb Nb Nb Nb Nb Nb Nb Nb Nb Nb Nb Nb Nb Nb Nb Nb Nb Nb Nb Nb Nb", "substrate_atoms": 75, "positions_from_the_learned_potential_A": [[-3.9, 3.9, 7.28], [-1.95, 5.85, 7.07], [-1.95, 5.85, 8.97], [-3.9, 5.85, 9.02], [-1.95, 3.9, 9.02], [-3.9, 3.9, 11.03], [-1.95, 5.85, 10.98], [-1.95, 5.85, 12.92], [-3.9, 5.85, 12.92], [-1.95, 3.9, 12.92], [-3.9, 3.9, 14.87], [-1.95, 5.85, 14.87], [-1.95, 5.85, 16.82], [-3.9, 5.85, 16.82], [-1.95, 3.9, 16.82], [-3.9, 3.9, 18.77], [-1.95, 5.85, 18.77], [-1.96, 5.87, 20.67], [-3.9, 5.85, 20.7], [-1.95, 3.91, 20.77], [-3.86, 3.9, 22.6], [-2.05, 5.95, 22.7], [-1.88, 5.86, 24.59], [-3.9, 5.86, 25.02], [-1.76, 3.96, 24.68], [-7.8, 3.9, 7.28], [-5.86, 5.85, 7.07], [1.95, 1.95, 8.97], [-0.0, 1.95, 9.02], [-5.85, 3.9, 9.02], [-7.8, 3.9, 11.03], [-5.85, 5.85, 10.98], [1.95, 1.95, 12.92], [0.0, 1.95, 12.92], [-5.85, 3.9, 12.92], [0.0, 0.0, 14.87], [1.95, 1.95, 14.87], [1.95, 1.95, 16.82], [0.0, 1.95, 16.82], [-5.85, 3.9, 16.82], [0.0, 0.0, 18.77], [1.95, 1.95, 18.77], [-5.85, 5.84, 20.67], [0.01, 1.95, 20.77], [-5.85, 3.9, 20.7], [3.86, 3.91, 22.6], [-5.75, 5.76, 22.7], [1.88, 1.94, 24.59], [-0.03, 1.73, 24.66], [-5.85, 3.91, 25.04], [0.0, 3.9, 7.28], [-1.95, 1.95, 7.07], [-1.95, 1.95, 8.97], [-0.0, 5.85, 9.02], [1.95, 3.9, 9.02], [0.0, 3.9, 11.03], [-1.95, 1.95, 10.98], [-1.95, 1.95, 12.92], [-3.9, 1.95, 12.92], [1.95, 3.9, 12.92], [0.0, 3.9, 14.87], [-1.95, 1.95, 14.87], [-1.95, 1.95, 16.82], [-3.9, 1.95, 16.82], [1.95, 3.9, 16.82], [0.0, 3.9, 18.77], [-1.95, 1.95, 18.77], [-1.95, 1.95, 20.71], [-0.01, 5.85, 20.76], [1.95, 3.89, 20.76], [0.0, 3.9, 22.62], [-1.95, 1.95, 22.66], [-1.95, 1.95, 24.63], [-3.87, 2.17, 24.66], [1.75, 3.85, 24.68], [-1.64, 4.24, 36.13], [-0.01, 3.91, 33.89], [-1.64, 4.24, 31.53], [-0.01, 3.91, 29.22], [-1.65, 4.05, 26.83], [-3.59, 2.29, 36.13], [-1.96, 1.96, 33.89], [-3.59, 2.28, 31.53], [-1.96, 1.96, 29.19], [-3.68, 2.21, 26.82], [1.61, 3.59, 36.13], [3.24, 3.26, 33.89], [1.62, 3.58, 31.53], [3.27, 3.27, 29.18], [1.65, 3.76, 26.83], [-4.89, 4.89, 36.13], [-3.26, 4.56, 33.89], [-4.89, 4.89, 31.53], [-3.28, 4.54, 29.18], [-4.82, 4.86, 26.83], [-0.34, 1.64, 36.13], [1.29, 1.31, 33.89], [-0.33, 1.63, 31.53], [1.32, 1.33, 29.18], [-0.23, 1.7, 26.82], [-2.94, 6.84, 36.13], [-5.21, 2.61, 33.89], [-2.94, 6.84, 31.53], [-1.34, 6.49, 29.18], [-2.99, 6.87, 26.83]], "relaxed_positions_A": [[-3.9, 3.9, 7.28], [-1.95, 5.85, 7.07], [-1.95, 5.85, 8.97], [-3.9, 5.85, 9.02], [-1.95, 3.9, 9.02], [-3.9, 3.9, 11.03], [-1.95, 5.85, 10.98], [-1.95, 5.85, 12.92], [-3.9, 5.85, 12.92], [-1.95, 3.9, 12.92], [-3.9, 3.9, 14.87], [-1.95, 5.85, 14.87], [-1.95, 5.85, 16.82], [-3.9, 5.85, 16.82], [-1.95, 3.9, 16.82], [-3.9, 3.9, 18.77], [-1.95, 5.85, 18.77], [-1.96, 5.87, 20.69], [-3.9, 5.85, 20.7], [-1.95, 3.92, 20.77], [-3.85, 3.9, 22.62], [-2.03, 5.96, 22.7], [-1.9, 5.88, 24.6], [-3.9, 5.86, 24.93], [-1.77, 3.97, 24.67], [-7.8, 3.9, 7.28], [-5.86, 5.85, 7.07], [1.95, 1.95, 8.97], [-0.0, 1.95, 9.02], [-5.85, 3.9, 9.02], [-7.8, 3.9, 11.03], [-5.85, 5.85, 10.98], [1.95, 1.95, 12.92], [0.0, 1.95, 12.92], [-5.85, 3.9, 12.92], [0.0, 0.0, 14.87], [1.95, 1.95, 14.87], [1.95, 1.95, 16.82], [0.0, 1.95, 16.82], [-5.85, 3.9, 16.82], [0.0, 0.0, 18.77], [1.95, 1.95, 18.77], [-5.85, 5.84, 20.69], [0.01, 1.95, 20.75], [-5.85, 3.9, 20.7], [3.85, 3.9, 22.62], [-5.77, 5.75, 22.7], [1.9, 1.93, 24.6], [-0.03, 1.75, 24.64], [-5.85, 3.9, 25.07], [0.0, 3.9, 7.28], [-1.95, 1.95, 7.07], [-1.95, 1.95, 8.97], [-0.0, 5.85, 9.02], [1.95, 3.9, 9.02], [0.0, 3.9, 11.03], [-1.95, 1.95, 10.98], [-1.95, 1.95, 12.92], [-3.9, 1.95, 12.92], [1.95, 3.9, 12.92], [0.0, 3.9, 14.87], [-1.95, 1.95, 14.87], [-1.95, 1.95, 16.82], [-3.9, 1.95, 16.82], [1.95, 3.9, 16.82], [0.0, 3.9, 18.77], [-1.95, 1.95, 18.77], [-1.95, 1.95, 20.74], [-0.01, 5.86, 20.75], [1.95, 3.89, 20.77], [-0.0, 3.9, 22.66], [-1.95, 1.95, 22.66], [-1.95, 1.95, 24.64], [-3.88, 2.16, 24.65], [1.77, 3.84, 24.67], [-1.63, 4.23, 36.15], [-0.0, 3.91, 33.91], [-1.63, 4.23, 31.55], [-0.0, 3.91, 29.27], [-1.67, 4.07, 26.81], [-3.58, 2.28, 36.15], [-1.95, 1.96, 33.91], [-3.58, 2.28, 31.55], [-1.95, 1.95, 29.19], [-3.66, 2.2, 26.82], [1.62, 3.58, 36.15], [3.25, 3.26, 33.91], [1.62, 3.58, 31.55], [3.26, 3.26, 29.22], [1.67, 3.74, 26.81], [-4.88, 4.88, 36.15], [-3.26, 4.56, 33.91], [-4.88, 4.88, 31.55], [-3.26, 4.55, 29.22], [-4.81, 4.84, 26.87], [-0.33, 1.63, 36.15], [1.3, 1.31, 33.91], [-0.33, 1.63, 31.55], [1.32, 1.32, 29.19], [-0.25, 1.71, 26.82], [-2.93, 6.84, 36.15], [-5.21, 2.61, 33.91], [-2.93, 6.83, 31.55], [-1.32, 6.5, 29.19], [-2.99, 6.87, 26.87]], "largest_force_eV_per_A": 0.066}, "notes_on_the_results": {"warnings": ["The Fermi level has reached r²SCAN's own conduction band, whose carriers hold it back, so the barriers are less sure. The edges are read just behind the relaxed atoms."]}, "run_times": ["structure search with the learned potential PET-MAD and D3 (105 atoms): 269 s on 16 vCPUs (AMD EPYC).", "r²SCAN+rVV10 potentials and edges of a bulk crystal in our DFT code (5 atoms): 4 s on 16 vCPUs (AMD EPYC).", "HSE06 band edges of a bulk crystal in our DFT code (5 atoms): 5 s on 16 vCPUs (Intel Xeon).", "r²SCAN+rVV10 relaxation of a slab in our DFT code, 5 runs (30 to 105 atoms): 42 to 366 s each on 16 vCPUs (AMD EPYC, Intel Xeon).", "r²SCAN+rVV10 single point of a slab in our DFT code, 5 runs (30 to 105 atoms): 57 to 416 s each on 16 vCPUs (AMD EPYC, Intel Xeon)."]}